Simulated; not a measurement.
{"series": "Adsorption of B2H6 on bixbyite Y₂O₃(111)", "what_changes": "how the surface is ended", "about": "These values are gathered from the members' own records, and the series may have further members that aren't given here. A pair of members is compared in the methods that have both. The methods disagree on it if two put it in opposite orders, each by more than any stated margin, and it's otherwise too close to tell if one is within that margin. Signs are counted likewise. A percentage is null where the mean size is within the margin. Agreement between methods doesn't show that they're right.", "quantities": [{"quantity": "adsorption energy, in eV", "methods_and_checks": ["Plane-wave PAW DFT, with one adsorbate in a periodic slab's cell. A learned potential proposed the poses, r²SCAN+rVV10 relaxed the best, and the other functionals took its lowest structure, which they relaxed again on metals and left as it was elsewhere, so another form may be lower in them. Each value is for the lowest structure found in which the adsorbate stays whole, counted from the clean slab and the free adsorbate, and is negative for binding. A member that reacted in every start, or in effect in its lowest structure, is missing. Reactions weren't searched for and no barrier was calculated, so a member with no remark on a lower product may be only metastable too. Members can also differ in their cell, as each one's coverage shows, and unlike surfaces in their slab's thickness and in how fully they're ended."], "members": [{"member": "bare bixbyite Y₂O₃(111)", "note": "0.5 per nm²; H bonded to the surface's Y at 2.48 Å; the search also met a lower product of a reaction, at -2.82 eV in r²SCAN+rVV10; its class is unchecked against measurements", "r²SCAN+rVV10": -0.67, "rev-vdW-DF2": -0.59, "RPBE-D3": -0.58, "HSE06-D3": -0.71, "ωB97M-V": -0.66}, {"member": "fluorinated bixbyite Y₂O₃(111), with 3.1 bridging F per nm²", "note": "0.5 per nm²; H partly bonded to the surface's Y at 2.65 Å; the search also met a lower product of a reaction, at -1.94 eV in r²SCAN+rVV10; its class is unchecked against measurements", "r²SCAN+rVV10": -0.52, "rev-vdW-DF2": -0.45, "RPBE-D3": -0.5, "HSE06-D3": -0.61, "ωB97M-V": -0.52}, {"member": "hydroxylated bixbyite Y₂O₃(111), with 3.1 bridging OH per nm²", "note": "0.5 per nm²; H partly bonded to the surface's Y at 2.76 Å; the search also met a lower product of a reaction, at -2.52 eV in r²SCAN+rVV10; its class is unchecked against measurements", "r²SCAN+rVV10": -0.54, "rev-vdW-DF2": -0.46, "RPBE-D3": -0.49, "HSE06-D3": -0.58, "ωB97M-V": -0.53}], "agreement": {"margin": 0.05, "all methods": {"on_each_member's_sign": {"agree": 3, "disagree": 0}, "on_each_pair's_order": {"agree": 2, "disagree": 0, "too_close_to_tell": 1}}, "rev-vdW-DF2 against r²SCAN+rVV10": {"on_each_member's_sign": {"agree": 3, "disagree": 0}, "on_each_pair's_order": {"agree": 2, "disagree": 0, "too_close_to_tell": 1}, "mean_difference": 0.0767, "mean_absolute_difference_as_percent_of_the_mean_size": 13.3, "mean_absolute_difference_in_changes_between_members_as_percent_of_their_mean_size": 6.7}, "RPBE-D3 against r²SCAN+rVV10": {"on_each_member's_sign": {"agree": 3, "disagree": 0}, "on_each_pair's_order": {"agree": 2, "disagree": 0, "too_close_to_tell": 1}, "mean_difference": 0.0533, "mean_absolute_difference_as_percent_of_the_mean_size": 9.2, "mean_absolute_difference_in_changes_between_members_as_percent_of_their_mean_size": 46.7}, "HSE06-D3 against r²SCAN+rVV10": {"on_each_member's_sign": {"agree": 3, "disagree": 0}, "on_each_pair's_order": {"agree": 2, "disagree": 0, "too_close_to_tell": 1}, "mean_difference": -0.0567, "mean_absolute_difference_as_percent_of_the_mean_size": 9.8, "mean_absolute_difference_in_changes_between_members_as_percent_of_their_mean_size": 33.3}, "ωB97M-V against r²SCAN+rVV10": {"on_each_member's_sign": {"agree": 3, "disagree": 0}, "on_each_pair's_order": {"agree": 2, "disagree": 0, "too_close_to_tell": 1}, "mean_difference": 0.00667, "mean_absolute_difference_as_percent_of_the_mean_size": 1.2, "mean_absolute_difference_in_changes_between_members_as_percent_of_their_mean_size": 6.7}}}]}